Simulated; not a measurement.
{"property": "binding of a point defect to a dislocation", "host": "Al", "host_structure": "fcc", "dislocation": "1/2⟨110⟩ 60° dislocation", "burgers_vector": "1/2⟨110⟩, 2.84 Å long", "line": "⟨110⟩", "glide_plane": "{111}", "defect": "Ga in place of Al", "series": ["Substitutes for Al, and its vacancy, at the 1/2⟨110⟩ 60° dislocation in Al, by defect", "Ga in place of Al at the dislocations of Al, by dislocation", "Substitutional Ga at the 1/2⟨110⟩ 60° dislocation in fcc elements, by host"], "definition": "The defect's energy in the perfect crystal less that at its best place found at the core, each over the same cell without it, so that a positive value means attraction. The defect is defined by the atoms added and removed, and may take any shape.", "cell": "A periodic cell of 630 atoms, 8.5 Å long along the line, has two straight dislocations of opposite sign. Each lies 24 Å from the nearest other, and the cell was strained to cancel its mean normal stresses across the line, which leaves shear stresses of up to 0.4 GPa. Like dislocations repeat every 43 Å on a glide plane, which makes a split or spread core narrower than a lone one. One dislocation takes the defect.", "method": "Plane-wave PAW DFT in our DFT code, at 0 K, with no vibrations or spin–orbit coupling. Every run has a cutoff of 330 eV (the middle of its fade, and below the program's default for many elements) and Gaussian smearing of 0.25 eV. PBEsol relaxed the structures, at its own lattice. The values in r²SCAN and RPBE are single points on those, scaled to each one's own volume. Each supercell's energy follows our DFT code's search for lower electronic states, magnetic ones included. The reference is a perfect supercell of 243 atoms with the same length along the line. Forces are under 0.02 eV/Å, with the atoms over 11 Å across the line from the defect held, on a 1×1×2 k-mesh that is shifted by a quarter step. Half-shifted meshes of 2×2×7 and 3×3×7 in the two cells, run from the same moments with no new search, change PBEsol's binding by +0.00 eV, which is added to each method's value. They also decide between places within 0.08 eV.", "search": "At the core the learned potential PET-MAD made 39 relaxations, from unlike sites and from random leaps. DFT relaxed 5 structures: the lowest of those and some sites picked for their strain or bonding. The perfect crystal was searched likewise, with 1 in DFT.", "known_errors": "This kind of calculation narrowly missed its check against measurements. r²SCAN gave 9 of 13 bindings within a factor of 1.5 (median error 18%), while H in Al, N in Fe, O in Ta and Ag in Al were 36 to 70% too weak. Differences between like cases had 13 of 16 signs right, but a median error of 53%, where 50% was allowed. That covers only the hosts Al, Fe, Ni, Cu, Ag, Ta and W. In a test with embedded-atom potentials, this cell bound a vacancy 15% more strongly in Al and 26% more strongly in Cu than a cell over twice as wide. In 5 DFT repeats, a line at least half as long again changed the binding by 0.015 eV (3%) on average. In 11 random cases, a search twice as wide and from another seed changed none by over 0.03 eV (3%). On nine bindings in Al, Cu, Mo and W, eight of them in smaller cells, r²SCAN in VASP differed by 0.012 eV (2%) on average, and by at most 0.035 eV (9%). On 27 in Al, Nb and Ta it differed by 0.029 eV (4%) on average, and most for Fe, whose moments differed too: by 0.12 eV (14%) in Ta, and by 0.23 eV in Nb, where our DFT code found no binding. In 58 tests of r²SCAN, PBEsol and RPBE on small cells, these settings gave forces within 0.5% of those at 600 eV with the default cores.", "binding_energy_eV": {"PBEsol": 0.08, "r²SCAN": 0.09, "RPBE": 0.11}, "agreement": "All find attraction. They span 0.03 eV, or 32% of their mean size.", "by_place": {"about": "PBEsol's binding at each unlike place that it relaxed, on the relaxations' mesh, plus the finer meshes' change of the best place's binding. So the other rows can be 0.1 eV off.", "columns": ["x from the core's middle (Å)", "y", "the clean site's volume (% over the crystal's)", "nearest atoms", "binding (eV)"], "rows": [[-2.6, 1.4, 8.2, "13 Al at 2.73–3.36 Å", 0.08], [4.4, -1.0, -0.4, "11 Al at 2.66–2.90 Å", 0.07], [-2.6, -1.0, -2.3, "11 Al at 2.68–2.93 Å", 0.06], [6.2, -12.6, -0.1, "12 Al at 2.82–2.86 Å", 0.0, "between the dislocations"], [-1.9, -3.4, -2.6, "12 Al at 2.74–2.93 Å", 0.0]]}, "structures_in_PBEsol": {"about": "Of the main states. Atoms are given in Å from the guest, with z along the line, and at the core y normal to {111}. The crystal's nearest neighbours are 2.84 Å apart. A Löwdin charge depends on its basis, and suits only a comparison of the two places.", "clean_core": {"atoms_unlike_the_crystal's_by_common_neighbour_analysis_in_2.84_ang_of_line": {"hcp": 4, "other": 4}}, "at_the_core": {"ang_from_the_core's_middle": 2.9, "side": "away from the extra half-plane (stretched)", "clean_site's_Voronoi_volume_percent_over_the_crystal's": 8.2, "nearest_atoms": "13 Al at 2.73–3.36 Å", "ang_off_its_site": 0.03, "host_atoms_that_moved_over_0.3_bonds": 0, "Lowdin_charge_e": -0.21, "moment_added_to_the_cell_muB": 0.0, "atoms": ["Ga 0.00 0.00 0.00", "Al -0.09 -2.40 1.31", "Al -0.86 2.26 -1.31", "Al 1.77 2.21 0.15", "Al 0.01 -0.01 2.84", "Al 0.00 -0.03 -2.85", "Al -0.09 -2.42 -1.51", "Al -0.87 2.28 1.54", "Al -2.70 0.07 1.43", "Al -2.71 0.06 -1.42", "Al 2.77 -0.04 -1.39", "Al 2.76 -0.04 1.44", "Al 2.24 -2.42 -0.14", "Al -2.42 -2.33 -0.07", "Al 1.76 2.21 -2.68", "Al 1.76 2.22 2.99", "Al -3.44 2.38 0.09", "Al 2.22 -2.41 2.70"]}, "in_the_perfect_crystal": {"nearest_atoms": "12 Al at 2.85 Å", "ang_off_its_site": 0.0, "host_atoms_that_moved_over_0.3_bonds": 0, "Lowdin_charge_e": -0.24, "moment_added_to_the_cell_muB": 0.0, "atoms": ["Ga 0.00 0.00 0.00", "Al 0.00 0.00 -2.85", "Al 2.47 0.00 -1.42", "Al 0.00 0.00 2.85", "Al -2.47 0.00 1.42", "Al 1.64 2.32 0.00", "Al -1.64 -2.32 0.00", "Al -0.82 2.33 -1.42", "Al -2.47 0.00 -1.42", "Al 2.47 0.00 1.42", "Al 0.82 -2.33 1.42", "Al -0.82 2.33 1.42", "Al 0.82 -2.33 -1.42", "Al -1.64 -2.31 -2.84", "Al 1.64 2.31 2.84", "Al 1.64 2.32 -2.84", "Al -1.64 -2.32 2.84", "Al -3.28 2.32 0.00", "Al 3.28 -2.32 0.00"]}}, "run_times": ["PBEsol relaxation of the host alone in the dipole's cell, with a search for lower electronic states, in our DFT code (630 atoms): 513 s on 32 vCPUs (AMD EPYC).", "a search of a defect's sites and shapes, with the learned potential PET-MAD, 2 runs (243 to 630 atoms): 70 to 150 s each on 16 vCPUs (Intel Xeon).", "PBEsol relaxation of the defect in the dipole's cell, with a search for lower electronic states, in our DFT code, 5 runs (630 atoms): 33 to 34 s each on one H100.", "PBEsol single point of the host alone in the dipole's cell, on a finer mesh, in our DFT code (630 atoms): 22 s on one H100.", "PBEsol single point of the defect in the dipole's cell, on a finer mesh, in our DFT code, 3 runs (630 atoms): 26 s each on one H100.", "r²SCAN single point of the defect in the dipole's cell, with a search for lower electronic states, in our DFT code (630 atoms): 36 s on one H100.", "r²SCAN single point of the host alone in the dipole's cell, with a search for lower electronic states, in our DFT code (630 atoms): 591 s on 32 vCPUs (AMD EPYC).", "RPBE single point of the defect in the dipole's cell, with a search for lower electronic states, in our DFT code (630 atoms): 27 s on one H100.", "RPBE single point of the host alone in the dipole's cell, with a search for lower electronic states, in our DFT code (630 atoms): 409 s on 32 vCPUs (AMD EPYC).", "PBEsol relaxation of the host alone in the perfect supercell, with a search for lower electronic states, in our DFT code (243 atoms): 136 s on 8 vCPUs (AMD EPYC).", "PBEsol relaxation of the defect in the perfect supercell, with a search for lower electronic states, in our DFT code (243 atoms): 12 s on one H100.", "PBEsol single point of the host alone in the perfect supercell, on a finer mesh, in our DFT code (243 atoms): 67 s on 32 vCPUs (AMD EPYC).", "PBEsol single point of the defect in the perfect supercell, on a finer mesh, in our DFT code (243 atoms): 12 s on one H100.", "r²SCAN single point of the defect in the perfect supercell, with a search for lower electronic states, in our DFT code (243 atoms): 11 s on one H100.", "r²SCAN single point of the host alone in the perfect supercell, with a search for lower electronic states, in our DFT code (243 atoms): 176 s on 8 vCPUs (AMD EPYC).", "RPBE single point of the defect in the perfect supercell, with a search for lower electronic states, in our DFT code (243 atoms): 10 s on one H100.", "RPBE single point of the host alone in the perfect supercell, with a search for lower electronic states, in our DFT code (243 atoms): 156 s on 8 vCPUs (AMD EPYC)."]}